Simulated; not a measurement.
{"property": "nucleation of a metal on a surface: a small cluster, flat against heaped", "metal": "Pt", "atoms": 4, "substrate": "TiN(111), with a full layer of NH in the places of the next N", "series": ["Pt clusters on TiN(111), with a full layer of NH in the places of the next N, by the number of atoms", "Clusters of 4 atoms on TiN(111), with a full layer of NH in the places of the next N, by the metal", "Clusters of 4 Pt atoms, by the substrate"], "slab": "The slab was cut from the bulk crystal, with 7 atomic layers, of which 4 are Ti. The lowest 3 are held at the bulk's places. A held layer of O covers its back. Its cell has 120 atoms. The full, ordered layer is an idealised ending.", "method": "Plane-wave PAW DFT, with a dipole correction, a 3×3 k-mesh and 0.15 eV of Gaussian smearing, from which the energies are extrapolated to none. r²SCAN+rVV10 (cutoff 570 eV) chose the structures. RPBE (510 eV) and PBEsol (510 eV) relaxed those again wherever they give a value, with no wider search. All are on r²SCAN+rVV10's lattice. In the DFT code each final energy had a search for lower electronic states with collinear spins, which doesn't try every magnetic order. There is no spin–orbit, zero-point or thermal term, and no vibrations were calculated. The free atom is in each method's lowest state, which needn't be the real atom's.", "search": "The learned potentials PET-MAD-S v1.6.0 and PET-OMat-S v1.0.0 (with D3) and a third one relaxed 522 random, grown and altered starts, some of them as deep as the lone adatom, and any that split or came within 4.3 Å of its periodic image was dropped. r²SCAN+rVV10 at 450 eV on a 2×2 k-mesh shifted off Γ began to relax 50 of their low structures, and went on with 15, of which 6 had the full settings. A potential also chose some of the relaxations' steps, but every structure here ends on DFT's own forces (at most 0.06 eV/Å, or 0.08 in the other relaxed methods).", "definitions": "A cluster is heaped if an atom sits on top of others, or stands over 1.2 Å above one and clearly further from the slab, so an upright one counts. Any other is called flat, and can be tilted, puckered or even three-dimensional. Either may be a saddle. One under which a bond of the slab has parted counts apart, as reacted. Reactions, alloying and defects weren't searched for. But for their difference, the energies are of the lower of flat and heaped, and a positive binding is a gain.", "known_errors": "This method missed our own marks against measurements. In r²SCAN+rVV10, dimers' binding on metals had a median error of 47% (0.09 eV; always guessing the measured median gives 34%), too strong in 6 of 14, with the right sign in 10 of 11 changes over 0.1 eV. Lone atoms' binding, nearly all on metals, had a median error of 26% (0.53 eV; always guessing the measured median gives 15%), too strong in 21 of 26, with the right sign in 48 of 62 changes over 0.1 eV. Whether the flat cluster of six is the lower gave the observed wetting in 50 of 59 pairs, and wrongly said 'wets' in 9 and 'does not wet' in 0, while guessing that metals alone are wetted gets 50. No nitride, silica or passivated face was among these. A search of twice the effort from another seed, on 25 random pairs of this sort, ended over 0.1 eV lower for 8 of 129 structures and as much higher for 1 (by at most 1.2 eV, or 11% of that one's binding against free atoms). It found 6 forms that the first hadn't, and missed 3. With a denser mesh (and a metal one layer thicker) or a wider sheet, the binding per atom of 12 clusters of four against free atoms moved by at most 0.09 eV (2%). Heaped less flat moved by at most 0.11 eV (10% of its mean size), but for one case whose new search missed the lowest heap, by 2.0 eV.", "doubts": ["Some of these results are doubtful; see the notes after them."], "energies_eV": {"heaped less flat, for the whole cluster (positive if flat is lower)": {"r²SCAN+rVV10": -1.06, "RPBE": 0.19, "PBEsol": -1.8}, "binding per atom, against lone adatoms": {"r²SCAN+rVV10": 1.43, "RPBE": 1.29, "PBEsol": 1.45}, "binding of the last atom, against a lone adatom": {"r²SCAN+rVV10": 1.91, "RPBE": 1.2, "PBEsol": 2.39}, "energy per atom over the bulk metal": {"r²SCAN+rVV10": 2.47, "RPBE": 2.1, "PBEsol": 2.31}, "binding per atom, against free atoms": {"r²SCAN+rVV10": 3.64, "RPBE": 2.73, "PBEsol": 4.1}, "binding against two clusters, of 2 and 2 atoms": {"r²SCAN+rVV10": 2.5, "RPBE": 1.83, "PBEsol": 3.16}}, "agreement_on_the_sign": {"heaped less flat, for the whole cluster (positive if flat is lower)": "the methods disagree", "binding per atom, against lone adatoms": "all 3 methods agree"}, "reacted_over_the_lowest_intact_in_r²SCAN+rVV10_eV": -1.34, "structures_in_r²SCAN+rVV10": {"surface_cell_ang": [[10.35, 0.0], [-5.17, 8.96]], "flat": {"shape": "planar", "raised_atoms": 0, "distances_between_neighbours_ang": [2.39, 2.42, 2.5, 2.51], "each_atom's_nearest_in_the_slab_ang": ["H 2.06, H 2.08", "H 1.89", "H 2.02", "H 2.03"], "heights_over_the_clean_slab's_highest_atom_but_H_ang": [2.74, 2.89, 3.01, 3.02], "largest_move_of_a_slab_atom_but_H_ang": 0.08, "bader_charge_e": -0.76, "atoms'_Hirshfeld_moments_muB": [0.0, 0.0, -0.1, 0.0], "moment_of_the_cell_muB": 0.0, "work_function_eV": 5.0, "binding_within_the_cluster_lifted_off_and_frozen_eV": 10.4, "binding_of_that_frozen_cluster_to_the_slab_eV": 3.1, "distance_to_its_periodic_image_ang": 5.9, "atoms_from_its_middle_ang": ["Pt 1.46 2.48 -0.18", "Pt 0.25 0.43 -0.02", "Pt 0.19 -2.07 0.10", "Pt -1.90 -0.85 0.10"], "nearest_slab_atoms_ang": ["H 0.19 0.31 -1.91", "H 0.14 -2.54 -1.87", "H -2.25 -1.15 -1.87", "H 2.44 1.88 -1.89", "H 0.43 3.05 -1.89", "N 0.17 0.26 -3.00", "N 0.17 -2.71 -2.94", "N -2.41 -1.22 -2.94", "N 2.74 1.77 -2.93", "N 0.18 3.24 -2.93", "H 2.77 4.77 -1.90", "H -2.28 1.66 -1.91", "H 2.61 -1.16 -1.91"]}, "heaped": {"shape": "three-dimensional", "raised_atoms": 1, "distances_between_neighbours_ang": [2.52, 2.52, 2.54, 2.54, 2.66], "each_atom's_nearest_in_the_slab_ang": ["N 2.13, H 2.26, H 2.41", "H 3.01", "N 2.13, H 2.26, H 2.41", "N 2.04, N 2.04"], "heights_over_the_clean_slab's_highest_atom_but_H_ang": [1.88, 3.57, 1.88, 1.19], "largest_move_of_a_slab_atom_but_H_ang": 0.28, "bader_charge_e": -0.16, "atoms'_Hirshfeld_moments_muB": [0.0, 0.0, 0.0, 0.0], "moment_of_the_cell_muB": 0.0, "work_function_eV": 4.31, "binding_within_the_cluster_lifted_off_and_frozen_eV": 10.84, "binding_of_that_frozen_cluster_to_the_slab_eV": 3.71, "distance_to_its_periodic_image_ang": 7.4, "atoms_from_its_middle_ang": ["Pt 1.84 0.46 -0.25", "Pt 0.04 -0.06 1.44", "Pt -1.32 -1.36 -0.25", "Pt -0.56 0.96 -0.94"], "nearest_slab_atoms_ang": ["N -2.29 0.82 -2.02", "N 0.43 2.39 -2.02", "N 3.10 0.71 -1.95", "N -2.16 -2.33 -1.95", "H 0.71 -1.22 -1.26", "H -2.79 -2.90 -1.37", "H 3.91 0.97 -1.37", "H -2.95 0.75 -1.25", "H 0.83 2.93 -1.25", "N 0.57 -0.99 -2.25", "Ti -1.30 2.25 -3.16", "Ti 1.33 0.72 -2.94", "Ti -1.29 -0.79 -2.94", "H 0.45 -3.66 -1.16", "H 2.94 -2.22 -1.16", "H -2.17 3.76 -1.12", "N -0.40 0.70 -4.31"]}, "reacted": {"shape": "three-dimensional", "distances_between_neighbours_ang": [2.5, 2.51, 2.52, 2.61, 2.63], "each_atom's_nearest_in_the_slab_ang": ["N 1.99, H 2.19", "H 1.57, N 2.05", "H 1.58, N 2.02", "H 2.75"], "heights_over_the_clean_slab's_highest_atom_but_H_ang": [1.89, 1.83, 1.86, 3.57], "slab_bonds_parted": {"H–N": 2}, "largest_move_of_a_slab_atom_but_H_ang": 0.22, "bader_charge_e": 0.06, "atoms'_Hirshfeld_moments_muB": [0.0, 0.0, 0.0, 0.0], "moment_of_the_cell_muB": 0.0, "work_function_eV": 4.77, "distance_to_its_periodic_image_ang": 6.4, "atoms_from_its_middle_ang": ["Pt -1.08 0.63 -0.40", "Pt 1.25 1.53 -0.46", "Pt -0.69 -1.86 -0.43", "Pt 0.52 -0.30 1.29"], "nearest_slab_atoms_ang": ["H 2.64 2.14 -0.04", "H -0.47 -3.34 0.08", "N -1.63 1.12 -2.25", "N -1.57 -2.03 -2.23", "N 1.13 2.54 -2.24", "H -2.35 1.73 -1.81", "H 1.24 -0.74 -1.33", "H 1.18 -3.39 -1.31", "H 3.71 1.03 -1.30", "Ti 1.95 1.02 -3.16", "N 1.16 -0.60 -2.34", "Ti -0.66 -0.47 -3.18", "N 1.19 -3.51 -2.32", "Ti -0.64 -3.45 -3.14", "N 3.76 0.98 -2.32", "H -3.98 -0.45 -1.31"]}}, "lone_adatom": {"binding_against_the_free_atom_eV": {"r²SCAN+rVV10": 2.21, "RPBE": 1.44, "PBEsol": 2.65}, "in_r²SCAN+rVV10": {"each_atom's_nearest_in_the_slab_ang": ["N 1.94"], "heights_over_the_clean_slab's_highest_atom_but_H_ang": [1.87], "largest_move_of_a_slab_atom_but_H_ang": 0.17, "bader_charge_e": -0.23, "atoms'_Hirshfeld_moments_muB": [0.0], "moment_of_the_cell_muB": 0.0, "work_function_eV": 3.42}}, "free_atom's_unpaired_electrons": {"r²SCAN+rVV10": 2.0, "RPBE": 2.0, "PBEsol": 2.0}, "bulk_metal_cohesive_energy_eV": {"r²SCAN+rVV10": 6.11, "RPBE": 4.83, "PBEsol": 6.41}, "clean_slab_in_r²SCAN+rVV10": {"work_function_eV": 2.51}, "other_runs": "Those of the lone adatom, the clean slab and the other references are in this pair's record of two atoms, and each smaller cluster's in its own.", "notes_on_the_results": {"doubts": ["With 1, 2, 3 and 4 Pt a reacted structure lies lower in r²SCAN+rVV10, so the intact ones that the energies use are only metastable.", "The program questioned the state or energy of the free atom in PBEsol (fractionally_occupied_shell)."]}, "run_times": ["relaxations with a learned potential, and not DFT, 5 runs (124 atoms): 1 to 16 s each on one shared H100.", "search for a cluster's structures on the learned potential PET-MAD-S v1.6.0 (124 atoms): 503 s on 8 vCPUs (Intel Xeon).", "search for a cluster's structures on the learned potential PET-OMat-S v1.0.0 (124 atoms): 470 s on 8 vCPUs (AMD EPYC).", "r²SCAN+rVV10 points of a first look at a cluster, in the DFT code, 12 runs (124 atoms): 80 to 244 s each on 8 vCPUs (AMD EPYC, AMD EPYC 9755, Intel Xeon).", "r²SCAN+rVV10 points of a first look at a cluster (first steps chosen on PET-OMat-S v1.0.0, corrected to them), in the DFT code, 10 runs (124 atoms): 97 to 359 s each on 8 vCPUs (AMD EPYC, AMD EPYC 9755, Intel Xeon).", "r²SCAN+rVV10 points of a first look at a cluster (first steps chosen on PET-MAD-S v1.6.0, corrected to them), in the DFT code, 10 runs (124 atoms): 142 to 371 s each on 8 vCPUs (AMD EPYC, AMD EPYC 9755, Intel Xeon).", "r²SCAN+rVV10 points that relax a cluster, in the DFT code, 2 runs (124 atoms): 319 to 1,317 s each on 8 vCPUs (Intel Xeon).", "r²SCAN+rVV10 points that relax a cluster (first steps chosen on PET-MAD-S v1.6.0, corrected to them), in the DFT code, 3 runs (124 atoms): 158 to 240 s each on 8 vCPUs (AMD EPYC, Intel Xeon).", "r²SCAN+rVV10 points that relax a cluster (first steps chosen on PET-OMat-S v1.0.0, corrected to them), in the DFT code, 2 runs (124 atoms): 328 to 405 s each on 8 vCPUs (AMD EPYC, Intel Xeon).", "r²SCAN+rVV10 points that relax a cluster, with the search for lower states (first steps chosen on PET-MAD-S v1.6.0, corrected to them), in the DFT code (124 atoms): 3,039 s on 32 vCPUs (Intel Xeon).", "r²SCAN+rVV10 points that relax a cluster, with the search for lower states, in the DFT code, 3 runs (124 atoms): 544 to 3,482 s each on 32 vCPUs (AMD EPYC 9755, Intel Xeon).", "r²SCAN+rVV10 points that relax a cluster, with the search for lower states (first steps chosen on PET-OMat-S v1.0.0, corrected to them), in the DFT code, 2 runs (124 atoms): 888 to 1,204 s each on 32 vCPUs (Intel Xeon).", "search for a cluster's structures at the lone adatom's depth, on the learned potential PET-MAD-S v1.6.0, 3 runs (124 atoms): 202 to 282 s each on 16 vCPUs (AMD EPYC, Intel Xeon).", "search for a cluster's structures at the lone adatom's depth, on the learned potential PET-OMat-S v1.0.0, 3 runs (124 atoms): 159 to 294 s each on 16 vCPUs (AMD EPYC, Intel Xeon).", "r²SCAN+rVV10 points of a first look at a cluster (first steps chosen on PET-MAD-S v1.6.0, corrected to them), in the DFT code, 9 runs (124 atoms): 18 to 49 s each on one H100.", "r²SCAN+rVV10 points of a first look at a cluster (first steps chosen on PET-OMat-S v1.0.0, corrected to them), in the DFT code, 9 runs (124 atoms): 17 to 28 s each on one H100.", "r²SCAN+rVV10 points that relax a cluster (first steps chosen on PET-OMat-S v1.0.0, corrected to them), in the DFT code (124 atoms): 51 s on one H100.", "RPBE points that relax a cluster, with the search for lower states (first steps chosen on PET-MAD-S v1.6.0, corrected to them), in the DFT code (124 atoms): 2,681 s on 32 vCPUs (Intel Xeon).", "PBEsol points that relax a cluster, with the search for lower states (first steps chosen on PET-MAD-S v1.6.0, corrected to them), in the DFT code (124 atoms): 860 s on 32 vCPUs (AMD EPYC 9755).", "r²SCAN+rVV10 single points of a cluster lifted off its slab, with the search for lower states, in the DFT code, 2 runs (4 atoms): 688 to 715 s each on 8 vCPUs (AMD EPYC 9755).", "RPBE points that relax a cluster, with the search for lower states, in the DFT code (124 atoms): 269 s on 32 vCPUs (AMD EPYC).", "PBEsol points that relax a cluster, with the search for lower states, in the DFT code (124 atoms): 626 s on 32 vCPUs (AMD EPYC 9755)."]}